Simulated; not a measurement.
{"material": "amorphous Ge₃₂Ga₁₀Se₃₇.₇Te₂₀.₃", "family": "chalcogenide glasses", "design": {"Ge": 32, "As": 0, "Sb": 0, "Si": 0, "Ga": 10, "chalcogens": {"Se": 65, "Te": 35}}, "nominal_atomic_percent": {"Ge": 32, "Ga": 10, "Se": 37.7, "Te": 20.3}, "method": "One small cell of this glass, which a learned potential quenched from the melt. r²SCAN-D3 in the DFT code relaxed the atoms without spin, in a cell whose volume the potential had set, and HSE06 was run on the result. A gap lies between a cell's highest filled and lowest empty levels at Γ. The gap without tail states leaves about four orbitals per hundred atoms out of each band. The formation energy is from the elements' crystals, with no correction. The quench is many orders of magnitude faster than any real melt's, and the glass has no hydrogen or pores, so a deposited film may be denser or lighter. This composition may crystallise or unmix when it is really melted. In tests r²SCAN-D3 lowered the potential's resting cells by 20 to 75 meV/atom, so the potential's structures are approximate.", "check_against_measurements": "None of these values has been checked against measurements.", "atoms_in_the_cell": {"Ga": 8, "Ge": 25, "Se": 30, "Te": 16}, "shows_crystalline_order": false, "formation_energy_ev_per_atom": -0.185, "r2scan_gap_ev": 0.621, "r2scan_gap_without_tail_states_ev": 1.285, "hse06_gap_ev": 0.99, "hse06_gap_without_tail_states_ev": 1.696, "relaxation": {"converged": true, "steps": 10, "energy_change_ev": -1.6, "largest_force_left_ev_per_angstrom": 0.048}, "structure_from_the_learned_potential": {"cubic_cell_side_angstrom": 13.25, "positions_angstrom": {"Ga": [[5.983, 7.11, 10.523], [11.378, 8.318, 11.418], [3.972, 11.026, 3.338], [8.34, 12.55, 10.763], [9.334, 0.66, 3.821], [8.915, 8.575, 9.626], [2.934, 9.851, 10.957], [2.096, 8.009, 5.214]], "Ge": [[10.902, 11.938, 5.724], [2.099, 6.867, 2.048], [11.326, 3.416, 2.396], [11.751, 4.158, 11.265], [13.168, 1.875, 3.334], [7.26, 5.635, 6.991], [7.855, 9.426, 3.803], [5.067, 5.186, 0.522], [3.688, 5.885, 7.901], [8.104, 3.0, 0.694], [7.825, 5.638, 11.392], [5.92, 13.186, 4.941], [3.044, 12.56, 13.111], [2.059, 3.058, 6.028], [1.428, 12.894, 6.219], [12.895, 7.196, 1.44], [8.065, 2.441, 9.347], [0.268, 10.338, 0.052], [9.957, 5.376, 10.025], [1.784, 3.347, 9.866], [2.824, 2.516, 1.952], [5.844, 10.84, 9.05], [0.926, 9.953, 7.781], [5.001, 5.915, 4.189], [6.581, 0.02, 0.751]], "Se": [[8.175, 5.484, 0.526], [9.063, 2.982, 3.288], [12.033, 9.403, 1.645], [3.903, 6.024, 10.26], [9.046, 8.473, 11.998], [1.986, 5.78, 4.223], [12.759, 2.485, 9.882], [5.928, 13.035, 10.412], [9.794, 1.117, 10.201], [9.233, 0.315, 6.183], [7.013, 7.678, 8.322], [0.952, 12.439, 0.99], [2.875, 11.051, 7.02], [2.56, 12.185, 10.821], [12.287, 10.532, 11.311], [12.907, 2.458, 5.642], [5.26, 4.274, 7.042], [5.44, 9.444, 11.142], [12.705, 6.522, 12.348], [4.816, 11.268, 0.977], [3.586, 0.076, 3.986], [1.521, 8.529, 9.545], [0.004, 8.414, 6.282], [6.807, 3.396, 11.121], [4.029, 7.888, 6.669], [10.992, 7.432, 9.066], [3.75, 1.562, 13.092], [2.216, 9.027, 13.097], [7.503, 12.547, 2.986], [2.032, 9.623, 3.433]], "Te": [[12.498, 12.025, 7.914], [10.801, 2.558, 13.186], [2.615, 1.336, 8.076], [4.841, 7.494, 1.938], [2.278, 4.738, 0.353], [1.217, 5.071, 7.73], [9.904, 9.527, 5.544], [11.668, 12.768, 3.239], [7.703, 6.526, 4.565], [5.753, 10.416, 5.279], [6.253, 1.039, 8.13], [8.707, 10.968, 8.695], [11.283, 5.942, 3.019], [5.313, 3.544, 2.73], [8.628, 11.738, 13.145], [9.367, 4.114, 7.721]]}}, "structure_relaxed_by_dft": {"cubic_cell_side_angstrom": 13.25, "positions_angstrom": {"Ga": [[5.908, 7.134, 10.422], [11.379, 8.343, 11.45], [3.97, 11.073, 3.41], [8.57, 12.626, 10.933], [9.31, 0.847, 3.885], [8.918, 8.719, 9.675], [2.877, 9.637, 10.872], [2.143, 8.0, 5.07]], "Ge": [[10.776, 11.908, 5.698], [2.126, 6.355, 1.875], [11.486, 3.401, 2.487], [11.646, 4.475, 11.444], [0.012, 1.8, 3.449], [7.335, 5.821, 6.865], [7.772, 9.498, 3.727], [5.082, 4.871, 0.494], [3.749, 5.965, 7.764], [8.081, 3.021, 0.891], [7.655, 5.718, 11.503], [5.926, 0.019, 5.141], [3.117, 12.46, 13.138], [2.044, 2.949, 5.918], [1.337, 12.857, 6.116], [13.029, 7.112, 1.401], [8.048, 2.409, 9.387], [0.294, 10.302, 0.019], [9.78, 5.538, 10.175], [1.84, 3.374, 9.696], [2.946, 2.312, 2.143], [5.718, 11.079, 9.25], [0.869, 9.832, 7.594], [4.887, 5.807, 4.13], [6.631, 0.053, 0.829]], "Se": [[7.93, 5.548, 0.639], [9.138, 3.186, 3.331], [12.034, 9.245, 1.543], [3.911, 5.933, 10.125], [9.037, 8.365, 12.039], [1.998, 5.682, 4.149], [12.649, 3.053, 9.846], [6.125, 13.165, 10.773], [9.908, 1.209, 10.11], [9.31, 0.448, 6.247], [7.04, 7.743, 8.303], [0.99, 12.364, 0.948], [2.779, 11.061, 7.063], [2.82, 12.017, 10.813], [12.262, 10.56, 11.3], [12.845, 2.509, 5.713], [5.429, 4.375, 6.916], [5.37, 9.363, 11.198], [12.902, 6.509, 12.165], [4.883, 11.228, 1.061], [3.62, 0.109, 4.145], [1.496, 8.424, 9.361], [13.232, 8.299, 6.064], [6.832, 3.417, 11.162], [4.144, 7.897, 6.471], [10.925, 7.43, 9.105], [3.66, 1.483, 13.112], [2.158, 8.898, 13.034], [7.455, 12.755, 3.151], [2.07, 9.681, 3.389]], "Te": [[12.37, 11.875, 7.804], [10.914, 2.698, 13.221], [2.416, 1.215, 8.068], [4.598, 7.292, 1.714], [2.072, 4.304, 0.333], [1.362, 5.032, 7.55], [9.886, 9.511, 5.368], [11.562, 12.828, 3.276], [7.756, 6.708, 4.419], [5.77, 10.49, 5.312], [6.074, 0.994, 8.404], [8.558, 11.078, 8.779], [11.35, 5.963, 2.947], [5.502, 3.343, 2.751], [8.876, 11.955, 0.098], [9.319, 4.209, 7.837]]}}, "run_times": ["a learned potential's quench at 0.5 K/ps in LAMMPS, 4 melts to a run, 4 runs (399 to 400 atoms): 7,864 to 8,768 s each on 4 vCPUs (AMD EPYC).", "a learned potential's quench of 6 small cells in LAMMPS (79 atoms): 246 s on 4 vCPUs (AMD EPYC).", "r²SCAN-D3 relaxation, 6 runs (79 to 82 atoms): 120 to 366 s each on 16 vCPUs (AMD EPYC, Intel Xeon).", "r²SCAN-D3 single point, 6 runs (79 to 82 atoms): 9 to 21 s each on 16 vCPUs (AMD EPYC, Intel Xeon).", "HSE06 single point, 6 runs (79 to 82 atoms): 29 to 47 s each on 16 vCPUs (AMD EPYC, Intel Xeon)."]}